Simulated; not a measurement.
{"series": "On bare β-Ga₂O₃(010), one Ga atom takes 3 Cl and then one CO after another", "what_changes": "their number", "about": "These values are gathered from the members' own records, and the series may have further members that aren't given here. A pair of members is compared in the methods that have both. The methods disagree on it if two put it in opposite orders, each by more than any stated margin, and it's otherwise too close to tell if one is within that margin. Signs are counted likewise. A percentage is null where the mean size is within the margin. Agreement between methods doesn't show that they're right.", "quantities": [{"quantity": "the energy to take up the last ligand, in eV", "methods_and_checks": ["A model of a step in thermal atomic layer etching. Materials and reagents are varied systematically, so this pair needn't be a known or workable etch. Each value is the energy of its equation's right side less the left, so a large positive one is a very unfavourable step. What isn't in square brackets is a gas. Each gas is the one written molecule, though some would condense or form dimers, as those of Al and Ga do strongly. Plane-wave PAW DFT, with no zero-point terms. Learned potentials proposed the structures, r²SCAN+rVV10 converged them, and any other method is a single point on those. RPBE has no dispersion term, so can put a state that dispersion binds, as it does a large adsorbed molecule, far too high. This sort of step hasn't been checked against measurements on surfaces. With two or more ligands on the atom, one search alone can miss a far lower form. "], "members": [{"member": "1", "note": "[Ga with 3 Cl, 3 H] + CO → [Ga with 3 Cl and 1 CO, 3 H]. With 3 Cl, 1 of the surface's own O has changed site. That state's energy includes this, on which the methods can differ much. With 3 Cl, the Ga atom has moved 3.7 Å from its site, and is already partly removed. With 3 Cl and 1 CO, 2 of the surface's own O have changed site. That state's energy includes this, on which the methods can differ much. With 3 Cl and 1 CO, the Ga atom has moved 4.3 Å from its site, and is already partly removed. With 3 Cl and 1 CO, a ligand is mainly bonded to a neighbouring Ga atom. By a learned potential, the surface with 3 Cl and 1 CO on its Ga atom and 3 H on its O atoms is metastable by about 1.0 eV. The whole face can rebuild to a lower form.", "r²SCAN+rVV10": 0.17, "HSE06-D3(BJ)": 0.21, "rev-vdW-DF2": 0.18, "RPBE": 0.47, "ωB97M-V": 0.23}, {"member": "2", "note": "[Ga with 3 Cl and 1 CO, 3 H] + CO → [Ga with 3 Cl and 2 CO, 3 H]. With 3 Cl and 1 CO, 2 of the surface's own O have changed site. That state's energy includes this, on which the methods can differ much. With 3 Cl and 1 CO, the Ga atom has moved 4.3 Å from its site, and is already partly removed. With 3 Cl and 1 CO, a ligand is mainly bonded to a neighbouring Ga atom. With 3 Cl and 2 CO, 1 of the surface's own O has changed site. That state's energy includes this, on which the methods can differ much. With 3 Cl and 2 CO, the Ga atom has moved 3.0 Å from its site, and is already partly removed. By a learned potential, the surface with 3 Cl and 2 CO on its Ga atom and 3 H on its O atoms is metastable by about 1.4 eV. The whole face can rebuild to a lower form.", "r²SCAN+rVV10": 0.09, "HSE06-D3(BJ)": 0.14, "rev-vdW-DF2": 0.1, "RPBE": 0.41, "ωB97M-V": 0.25}], "agreement": {"margin": 0.03, "all methods but RPBE": {"on_each_member's_sign": {"agree": 2, "disagree": 0}, "on_each_pair's_order": {"agree": 0, "disagree": 0, "too_close_to_tell": 1}}, "all methods": {"on_each_member's_sign": {"agree": 2, "disagree": 0}, "on_each_pair's_order": {"agree": 0, "disagree": 0, "too_close_to_tell": 1}}, "HSE06-D3(BJ) against r²SCAN+rVV10": {"on_each_member's_sign": {"agree": 2, "disagree": 0}, "on_each_pair's_order": {"agree": 1, "disagree": 0}, "mean_difference": 0.045, "mean_absolute_difference_as_percent_of_the_mean_size": 34.6, "mean_absolute_difference_in_changes_between_members_as_percent_of_their_mean_size": 12.5}, "rev-vdW-DF2 against r²SCAN+rVV10": {"on_each_member's_sign": {"agree": 2, "disagree": 0}, "on_each_pair's_order": {"agree": 1, "disagree": 0}, "mean_difference": 0.01, "mean_absolute_difference_as_percent_of_the_mean_size": 7.7, "mean_absolute_difference_in_changes_between_members_as_percent_of_their_mean_size": 0.0}, "ωB97M-V against r²SCAN+rVV10": {"on_each_member's_sign": {"agree": 2, "disagree": 0}, "on_each_pair's_order": {"agree": 0, "disagree": 0, "too_close_to_tell": 1}, "mean_difference": 0.11, "mean_absolute_difference_as_percent_of_the_mean_size": 84.6, "mean_absolute_difference_in_changes_between_members_as_percent_of_their_mean_size": 125.0}, "RPBE against r²SCAN+rVV10": {"on_each_member's_sign": {"agree": 2, "disagree": 0}, "on_each_pair's_order": {"agree": 1, "disagree": 0}, "mean_difference": 0.31, "mean_absolute_difference_as_percent_of_the_mean_size": 238.5, "mean_absolute_difference_in_changes_between_members_as_percent_of_their_mean_size": 25.0}}}, {"quantity": "the energy for the atom to leave with its ligands, in eV", "methods_and_checks": ["A model of a step in thermal atomic layer etching. Materials and reagents are varied systematically, so this pair needn't be a known or workable etch. Each value is the energy of its equation's right side less the left, so a large positive one is a very unfavourable step. What isn't in square brackets is a gas. Each gas is the one written molecule, though some would condense or form dimers, as those of Al and Ga do strongly. Plane-wave PAW DFT, with no zero-point terms. Learned potentials proposed the structures, r²SCAN+rVV10 converged them, and any other method is a single point on those. RPBE has no dispersion term, so can put a state that dispersion binds, as it does a large adsorbed molecule, far too high. This sort of step hasn't been checked against measurements on surfaces. With two or more ligands on the atom, one search alone can miss a far lower form. "], "members": [{"member": "1", "note": "[Ga with 3 Cl and 1 CO, 3 H] → [vacancy, 3 H] + GaCl₃(CO). With 3 Cl and 1 CO, 2 of the surface's own O have changed site. That state's energy includes this, on which the methods can differ much. With 3 Cl and 1 CO, the Ga atom has moved 4.3 Å from its site, and is already partly removed. With 3 Cl and 1 CO, a ligand is mainly bonded to a neighbouring Ga atom. Around the vacancy, 1 of the surface's own O has changed site. That state's energy includes this, on which the methods can differ much. By a learned potential, the surface with 3 Cl and 1 CO on its Ga atom and 3 H on its O atoms is metastable by about 1.0 eV. The whole face can rebuild to a lower form.", "r²SCAN+rVV10": 3.23, "HSE06-D3(BJ)": 3.22, "rev-vdW-DF2": 2.66, "RPBE": 1.1, "ωB97M-V": 3.16}, {"member": "2", "note": "[Ga with 3 Cl and 2 CO, 3 H] → [vacancy, 3 H] + GaCl₃(CO)₂. With 3 Cl and 2 CO, 1 of the surface's own O has changed site. That state's energy includes this, on which the methods can differ much. With 3 Cl and 2 CO, the Ga atom has moved 3.0 Å from its site, and is already partly removed. Around the vacancy, 1 of the surface's own O has changed site. That state's energy includes this, on which the methods can differ much. By a learned potential, the surface with 3 Cl and 2 CO on its Ga atom and 3 H on its O atoms is metastable by about 1.4 eV. The whole face can rebuild to a lower form.", "r²SCAN+rVV10": 2.95, "HSE06-D3(BJ)": 2.91, "rev-vdW-DF2": 2.42, "RPBE": 0.71, "ωB97M-V": 2.75}], "agreement": {"margin": 0.03, "all methods but RPBE": {"on_each_member's_sign": {"agree": 2, "disagree": 0}, "on_each_pair's_order": {"agree": 1, "disagree": 0}}, "all methods": {"on_each_member's_sign": {"agree": 2, "disagree": 0}, "on_each_pair's_order": {"agree": 1, "disagree": 0}}, "HSE06-D3(BJ) against r²SCAN+rVV10": {"on_each_member's_sign": {"agree": 2, "disagree": 0}, "on_each_pair's_order": {"agree": 1, "disagree": 0}, "mean_difference": -0.025, "mean_absolute_difference_as_percent_of_the_mean_size": 0.8, "mean_absolute_difference_in_changes_between_members_as_percent_of_their_mean_size": 10.7}, "rev-vdW-DF2 against r²SCAN+rVV10": {"on_each_member's_sign": {"agree": 2, "disagree": 0}, "on_each_pair's_order": {"agree": 1, "disagree": 0}, "mean_difference": -0.55, "mean_absolute_difference_as_percent_of_the_mean_size": 17.8, "mean_absolute_difference_in_changes_between_members_as_percent_of_their_mean_size": 14.3}, "ωB97M-V against r²SCAN+rVV10": {"on_each_member's_sign": {"agree": 2, "disagree": 0}, "on_each_pair's_order": {"agree": 1, "disagree": 0}, "mean_difference": -0.135, "mean_absolute_difference_as_percent_of_the_mean_size": 4.4, "mean_absolute_difference_in_changes_between_members_as_percent_of_their_mean_size": 46.4}, "RPBE against r²SCAN+rVV10": {"on_each_member's_sign": {"agree": 2, "disagree": 0}, "on_each_pair's_order": {"agree": 1, "disagree": 0}, "mean_difference": -2.19, "mean_absolute_difference_as_percent_of_the_mean_size": 70.7, "mean_absolute_difference_in_changes_between_members_as_percent_of_their_mean_size": 39.3}}}, {"quantity": "the energy of the whole removal from this site, in eV", "methods_and_checks": ["A model of a step in thermal atomic layer etching. Materials and reagents are varied systematically, so this pair needn't be a known or workable etch. Each value is the energy of its equation's right side less the left, so a large positive one is a very unfavourable step. What isn't in square brackets is a gas. Each gas is the one written molecule, though some would condense or form dimers, as those of Al and Ga do strongly. Plane-wave PAW DFT, with no zero-point terms. Learned potentials proposed the structures, r²SCAN+rVV10 converged them, and any other method is a single point on those. RPBE has no dispersion term, so can put a state that dispersion binds, as it does a large adsorbed molecule, far too high. This sort of step hasn't been checked against measurements on surfaces. With two or more ligands on the atom, one search alone can miss a far lower form. "], "members": [{"member": "1", "note": "[surface] + 3 HCl + CO → [vacancy, 3 H] + GaCl₃(CO). Around the vacancy, 1 of the surface's own O has changed site. That state's energy includes this, on which the methods can differ much. The whole face can rebuild to a lower form.", "r²SCAN+rVV10": -4.33, "HSE06-D3(BJ)": -4.35, "rev-vdW-DF2": -4.03, "RPBE": -4.09, "ωB97M-V": -4.19}, {"member": "2", "note": "[surface] + 3 HCl + 2 CO → [vacancy, 3 H] + GaCl₃(CO)₂. Around the vacancy, 1 of the surface's own O has changed site. That state's energy includes this, on which the methods can differ much. The whole face can rebuild to a lower form.", "r²SCAN+rVV10": -4.53, "HSE06-D3(BJ)": -4.53, "rev-vdW-DF2": -4.17, "RPBE": -4.07, "ωB97M-V": -4.35}], "agreement": {"margin": 0.03, "all methods but RPBE": {"on_each_member's_sign": {"agree": 2, "disagree": 0}, "on_each_pair's_order": {"agree": 1, "disagree": 0}}, "all methods": {"on_each_member's_sign": {"agree": 2, "disagree": 0}, "on_each_pair's_order": {"agree": 0, "disagree": 0, "too_close_to_tell": 1}}, "HSE06-D3(BJ) against r²SCAN+rVV10": {"on_each_member's_sign": {"agree": 2, "disagree": 0}, "on_each_pair's_order": {"agree": 1, "disagree": 0}, "mean_difference": -0.01, "mean_absolute_difference_as_percent_of_the_mean_size": 0.2, "mean_absolute_difference_in_changes_between_members_as_percent_of_their_mean_size": 10.0}, "rev-vdW-DF2 against r²SCAN+rVV10": {"on_each_member's_sign": {"agree": 2, "disagree": 0}, "on_each_pair's_order": {"agree": 1, "disagree": 0}, "mean_difference": 0.33, "mean_absolute_difference_as_percent_of_the_mean_size": 7.4, "mean_absolute_difference_in_changes_between_members_as_percent_of_their_mean_size": 30.0}, "ωB97M-V against r²SCAN+rVV10": {"on_each_member's_sign": {"agree": 2, "disagree": 0}, "on_each_pair's_order": {"agree": 1, "disagree": 0}, "mean_difference": 0.16, "mean_absolute_difference_as_percent_of_the_mean_size": 3.6, "mean_absolute_difference_in_changes_between_members_as_percent_of_their_mean_size": 20.0}, "RPBE against r²SCAN+rVV10": {"on_each_member's_sign": {"agree": 2, "disagree": 0}, "on_each_pair's_order": {"agree": 0, "disagree": 0, "too_close_to_tell": 1}, "mean_difference": 0.35, "mean_absolute_difference_as_percent_of_the_mean_size": 7.9, "mean_absolute_difference_in_changes_between_members_as_percent_of_their_mean_size": 110.0}}}, {"quantity": "the energy of the whole removal from the bulk crystal, in eV", "methods_and_checks": ["A model of a step in thermal atomic layer etching. Materials and reagents are varied systematically, so this pair needn't be a known or workable etch. Each value is the energy of its equation's right side less the left, so a large positive one is a very unfavourable step. What isn't in square brackets is a gas. Each gas is the one written molecule, though some would condense or form dimers, as those of Al and Ga do strongly. Plane-wave PAW DFT, with no zero-point terms. Learned potentials proposed the structures, r²SCAN+rVV10 converged them, and any other method is a single point on those. RPBE has no dispersion term, so can put a state that dispersion binds, as it does a large adsorbed molecule, far too high. This sort of step hasn't been checked against measurements on surfaces. With two or more ligands on the atom, one search alone can miss a far lower form. "], "members": [{"member": "1", "note": "[Ga's share of the crystal] + 3 HCl + CO → GaCl₃(CO) + 1.5 H₂O.", "r²SCAN+rVV10": -0.35, "HSE06-D3(BJ)": -0.47, "rev-vdW-DF2": -0.5, "RPBE": -1.17, "ωB97M-V": -0.26}, {"member": "2", "note": "[Ga's share of the crystal] + 3 HCl + 2 CO → GaCl₃(CO)₂ + 1.5 H₂O.", "r²SCAN+rVV10": -0.55, "HSE06-D3(BJ)": -0.65, "rev-vdW-DF2": -0.65, "RPBE": -1.15, "ωB97M-V": -0.42}], "agreement": {"margin": 0.03, "all methods but RPBE": {"on_each_member's_sign": {"agree": 2, "disagree": 0}, "on_each_pair's_order": {"agree": 1, "disagree": 0}}, "all methods": {"on_each_member's_sign": {"agree": 2, "disagree": 0}, "on_each_pair's_order": {"agree": 0, "disagree": 0, "too_close_to_tell": 1}}, "HSE06-D3(BJ) against r²SCAN+rVV10": {"on_each_member's_sign": {"agree": 2, "disagree": 0}, "on_each_pair's_order": {"agree": 1, "disagree": 0}, "mean_difference": -0.11, "mean_absolute_difference_as_percent_of_the_mean_size": 24.4, "mean_absolute_difference_in_changes_between_members_as_percent_of_their_mean_size": 10.0}, "rev-vdW-DF2 against r²SCAN+rVV10": {"on_each_member's_sign": {"agree": 2, "disagree": 0}, "on_each_pair's_order": {"agree": 1, "disagree": 0}, "mean_difference": -0.125, "mean_absolute_difference_as_percent_of_the_mean_size": 27.8, "mean_absolute_difference_in_changes_between_members_as_percent_of_their_mean_size": 25.0}, "ωB97M-V against r²SCAN+rVV10": {"on_each_member's_sign": {"agree": 2, "disagree": 0}, "on_each_pair's_order": {"agree": 1, "disagree": 0}, "mean_difference": 0.11, "mean_absolute_difference_as_percent_of_the_mean_size": 24.4, "mean_absolute_difference_in_changes_between_members_as_percent_of_their_mean_size": 20.0}, "RPBE against r²SCAN+rVV10": {"on_each_member's_sign": {"agree": 2, "disagree": 0}, "on_each_pair's_order": {"agree": 0, "disagree": 0, "too_close_to_tell": 1}, "mean_difference": -0.71, "mean_absolute_difference_as_percent_of_the_mean_size": 157.8, "mean_absolute_difference_in_changes_between_members_as_percent_of_their_mean_size": 110.0}}}]}